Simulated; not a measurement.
{"series": "Single impacts of an atom at 25 eV on bare Si(100), with buckled dimers (p(2×2)), after adding 13.5 F per nm², along the normal, aimed at point 1 of an evenly scattered sequence", "what_changes": "the projectile", "about": "These values are gathered from the members' own records, and the series may have further members that aren't given here. A pair of members is compared in the methods that have both. The methods disagree on it if two put it in opposite orders, each by more than any stated margin, and it's otherwise too close to tell if one is within that margin. Signs are counted likewise. A percentage is null where the mean size is within the margin. Agreement between methods doesn't show that they're right.", "quantities": [{"quantity": "the share of its energy that the projectile takes away, in %", "methods_and_checks": ["Each value is from one trajectory of a neutral atom into a slab at rest, by Born–Oppenheimer dynamics in VASP in the functional that is named. It hasn't been checked against measurements. The periodic cells are small, which can change what leaves and the damage. Such cells were tested against much larger ones with Ar, on a learned potential. Where either cell lost an atom off its top, both lost as many in about 70%. The counts of broken bonds differed by 28% of their mean. Bonds are judged by distance."]}, {"quantity": "the projectile's greatest depth beneath the host's highest atom, in Å", "methods_and_checks": ["Each value is from one trajectory of a neutral atom into a slab at rest, by Born–Oppenheimer dynamics in VASP in the functional that is named. It hasn't been checked against measurements."]}, {"quantity": "the greatest kinetic energy of any of the slab's atoms, in eV", "methods_and_checks": ["Each value is from one trajectory of a neutral atom into a slab at rest, by Born–Oppenheimer dynamics in VASP in the functional that is named. It hasn't been checked against measurements."]}, {"quantity": "the potential energy at the step with the greatest force on the projectile, in eV", "methods_and_checks": ["Single points in VASP on structures from one r²SCAN trajectory for each member, counted from the slab at rest and the projectile far away. All the methods share those structures, and what an impact leaves is partly chance, so their agreement doesn't make a jump between members a trend. No such energy has been checked against a measurement."], "agreement": {"margin": 0.2, "all methods": {"on_each_pair's_order": {"agree": 24, "disagree": 0, "too_close_to_tell": 4}}, "r²SCAN+rVV10 against r²SCAN": {"on_each_pair's_order": {"agree": 26, "disagree": 0, "too_close_to_tell": 2}, "mean_difference": -0.0925, "mean_absolute_difference_as_percent_of_the_mean_size": 0.9}, "PBEsol against r²SCAN": {"on_each_pair's_order": {"agree": 24, "disagree": 0, "too_close_to_tell": 4}, "mean_difference": -0.486, "mean_absolute_difference_as_percent_of_the_mean_size": 4.9}, "RPBE against r²SCAN": {"on_each_pair's_order": {"agree": 25, "disagree": 0, "too_close_to_tell": 3}, "mean_difference": 0.269, "mean_absolute_difference_as_percent_of_the_mean_size": 2.7}, "HSE06 against r²SCAN": {"on_each_pair's_order": {"agree": 1, "disagree": 0}, "mean_difference": 0.05, "mean_absolute_difference_as_percent_of_the_mean_size": 0.9}}}, {"quantity": "the lasting energy of the relaxed slab and of all that left it, in eV"}]}